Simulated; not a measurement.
{"reaction": "SiH2(CH2CH3)(N(CH3)2) + Zn(C2H5)2 → SiH(CH2CH3)2(N(CH3)2) + ZnH(C2H5)", "what": "Exchange of ligands in the gas: H on Si changes places with C2H5 on the Zn of Zn(C2H5)2.", "about": "One reaction of two uncharged molecules in the gas. The first is a precursor for atomic layer or chemical vapour deposition, a fragment of one or the product of its earlier exchanges, and the other a co-reactant, etchant, by-product or radical that it may meet. Such reactions run where doses overlap, and are only analogues of those on a surface. The reaction was listed by rule, so the same pair may react faster in another way, and its molecules may never have been made. Each is taken as a monomer, though some, such as BH3 and many of Al's, dimerise. Formulas show which atoms are joined, and no multiple bonds.", "method": {"program": "PySCF 2.15.1, in Gaussian basis sets with density fitting. Elements beyond Kr have scalar-relativistic core potentials, and lighter ones no relativity.", "search": "The learned potential OrbMol-v2 searched each molecule's shapes, conformers and spins. It sought the path from random guesses with the bonds half made, and by drawing the free molecules together, and followed each saddle down on both sides. Isomers of one complex are taken to interconvert freely.", "structures": "The lowest few forms of each molecule and the lowest path's saddles were relaxed in ωB97X-D3(BJ), in def2-TZVP with def2-SVP on C and H. So were that path's intermediates, and the reactants' complex and the deepest one where the potential binds them by over 34 kJ/mol, in one whole spin. That functional also gave the harmonic vibrations (by finite differences), the dipoles, the Mayer bond orders and the Hirshfeld charges, whose free atoms are spherical, spin-restricted Hartree–Fock ones.", "energies": "Single points on those structures in def2-TZVPD, with no counterpoise correction. ωB97M-V is the main method, and each molecule has the spin that is lowest in it. Open shells are unrestricted, and so is a singlet saddle, pair's complex or molecule with a partly filled d shell, where ωB97X-D3(BJ) finds that lower. Those states were tested for stability only in that functional, from which the others start. The d⁰ molecules of Cr, Ru and Os were tested too, unless a doubt says otherwise, but are taken as open shells only where all four functionals prefer that by 8 kJ/mol or more, since exact exchange favours it. Other singlet molecules are restricted and untested. r²SCAN has no exact exchange, and usually puts barriers too low. Spin–orbit coupling is left out, but for the levels of free O, OH and halogen atoms, which are from separate first-order PBE0 runs in our DFT code.", "CCSD(T)": "On restricted Hartree–Fock orbitals with a frozen core, in def2-TZVPP, plus MP2's change on going to def2-QZVPP. It isn't extrapolated to a complete basis. Transition metals' outer s and p shells, and the d shells of Ga to Br and In to I, are correlated in these valence bases with no counterpoise correction, which overbinds their saddles and complexes (by up to 26 kJ/mol, or 39%, in a few tests in MP2).", "thermal_terms": "Ideal gases at 1 bar, of rigid rotors with unscaled harmonic vibrations, each in one conformer. The entropy of modes under about 100 cm⁻¹ is damped by Grimme's formula. All the methods share these terms.", "rates": "Transition-state theory from the free reactants over each saddle, with Eckart's tunnelling. That is in series with their meeting, as hard spheres 5 Å across, and with the products' parting, by detailed balance with such a meeting (or for a single product, with its falling apart at kT/h). They're forward rates, in the limit of high pressure, with any complex in a steady state. An error of 10 kJ/mol changes one eightfold at 300 °C. The shared entropies' error can be tenfold too, and isn't in the spread."}, "known_errors": ["Against measurements on small molecules, ωB97M-V missed three of our five marks. Its reaction enthalpies are off by 7 kJ/mol on average (8%) in 27 cases with no transition metal, which passed, and by 20 (24%) in 14 with one, which missed. Its 16 rates of abstraction are off threefold on average, which passed. Its 12 other rates are off twentyfold, and their changes between like cases by 106%, which missed. The worst are its only two of transition metals: Ti(NMe2)4 with NH3 is ten million times too slow, for no known reason, and Fe(CO)4 with H2, which changes spin, 20,000 times too fast. Its 20 activation energies are off by 7 kJ/mol (42%), which missed. In that order CCSD(T), which lacks that Ti case, is off by 6%, 16%, elevenfold, eightfold and 21%. Four more cases have no calculated rate. Nearly all the rates are of silanes and germanes, and none is of Mo, W, Ru, Rh or Ir, nor of an exchange between centres, a silylation, an addition to an oxo or a transfer of O.", "In 47 random cases with a rate, most of them small, a separate search from other random starts gave one over ten times higher in 1 (2%), by 300,000 times, and over ten times lower in 2.", "DFT refines only the potential's lowest saddle for a stage, unless that fails. "], "molecules": {"SiH2(CH2CH3)(N(CH3)2)": {"spin": "singlet", "reacting_bonds": ["Si–H 1.50 Å, order 0.94"], "charges_e": ["Si +0.35"], "dipole_D": 0.84, "symmetry_number": 1}, "Zn(C2H5)2": {"spin": "singlet", "reacting_bonds": ["Zn–C 1.96 Å, order 0.97"], "charges_e": ["Zn +0.48"], "dipole_D": 0.13, "symmetry_number": 2}, "SiH(CH2CH3)2(N(CH3)2)": {"spin": "singlet", "reacting_bonds": ["Si–C 1.87 Å, order 1.09"], "charges_e": ["Si +0.38"], "dipole_D": 0.77, "symmetry_number": 1}, "ZnH(C2H5)": {"spin": "singlet", "reacting_bonds": ["Zn–H 1.54 Å, order 0.94"], "charges_e": ["Zn +0.41"], "dipole_D": 0.54, "symmetry_number": 1}}, "reaction_enthalpy_at_298_K_kJ_mol": {"ωB97M-V": -33.4, "PW6B95-D3(BJ)": -27.6, "PBE0-D3(BJ)": -30.4, "r²SCAN-D4": -29.2, "CCSD(T)": -20.8, "range": "12.6 kJ/mol, 45% of their mean size", "signs": "agree"}, "of_which_zero_point_kJ_mol": -2.0, "reaction_entropy_at_298_K_J_mol_K": -14.4, "ωB97M-V_reaction_free_energy_at_1_bar_kJ_mol": {"100 °C": -28.2, "200 °C": -27.1, "300 °C": -26.1, "400 °C": -25.2}, "paths": [{"whole_spin": "singlet", "tries": 224, "path": "The lowest found. A lower one may exist.", "stages": [{"imaginary_mode_cm-1": "249i", "enthalpy_over_the_free_reactants_at_298_K_kJ_mol": {"ωB97M-V": 78.5, "PW6B95-D3(BJ)": 72.9, "PBE0-D3(BJ)": 70.6, "r²SCAN-D4": 70.0, "range": "8.5 kJ/mol, 12% of their mean size", "signs": "agree"}, "of_which_zero_point_kJ_mol": 4.8, "entropy_at_298_K_J_mol_K": -212.3, "parting": ["Si–H 1.58 Å, order 0.69", "Zn–C 2.16 Å, order 0.47"], "forming": ["Si–C 2.27 Å, order 0.58", "Zn–H 2.07 Å, order 0.23"], "other_bonds_between_the_two": ["Si–Zn 2.45 Å, order 0.23", "N–Zn 2.12 Å, order 0.35"], "charge_on_the_first_reactants_atoms_e": -0.05, "structure_Å": "C 0.00 0.00 0.00; H 0.48 -0.70 0.70; H -0.91 0.39 0.49; H 0.69 0.85 -0.14; C -0.31 -0.69 -1.33; H -0.79 0.00 -2.04; H -1.04 -1.51 -1.18; Si 1.23 -1.45 -2.14; H 0.52 -1.58 -3.55; H 1.88 -1.95 -0.88; N 2.38 -0.20 -2.74; C 3.62 0.01 -1.98; H 4.37 0.52 -2.61; H 3.44 0.62 -1.08; H 4.02 -0.96 -1.67; C 1.81 1.06 -3.21; H 1.56 1.74 -2.38; H 0.88 0.86 -3.78; H 2.51 1.58 -3.88; Zn 2.47 -1.69 -4.25; C 2.24 -3.35 -2.87; H 1.33 -3.72 -2.35; H 2.15 -3.89 -3.84; C 3.49 -3.80 -2.13; H 4.40 -3.57 -2.70; H 3.57 -3.28 -1.15; H 3.50 -4.88 -1.91; C 3.07 -1.66 -6.11; H 4.08 -1.22 -6.15; H 2.43 -0.97 -6.69; C 3.07 -3.04 -6.77; H 3.42 -3.02 -7.82; H 3.72 -3.75 -6.24; H 2.06 -3.49 -6.78"}], "lowest_complexes_found": [{"what": "the products' complex", "enthalpy_over_the_free_reactants_at_298_K_kJ_mol": {"ωB97M-V": -75.3, "PW6B95-D3(BJ)": -64.9, "PBE0-D3(BJ)": -69.7, "r²SCAN-D4": -72.1, "range": "10.4 kJ/mol, 15% of their mean size", "signs": "agree"}, "entropy_at_298_K_J_mol_K": -203.6, "parting": ["Si–H 3.52 Å, order 0.00", "Zn–C 3.77 Å, order 0.00"], "forming": ["Si–C 1.87 Å, order 1.09", "Zn–H 1.57 Å, order 0.97"], "other_bonds_between_the_two": ["N–Zn 2.28 Å, order 0.21"], "charge_on_the_first_reactants_atoms_e": 0.0}, {"what": "the reactants' complex", "enthalpy_over_the_free_reactants_at_298_K_kJ_mol": {"ωB97M-V": -31.0, "PW6B95-D3(BJ)": -25.9, "PBE0-D3(BJ)": -27.3, "r²SCAN-D4": -29.4, "range": "5.1 kJ/mol, 18% of their mean size", "signs": "agree"}, "entropy_at_298_K_J_mol_K": -189.5, "parting": ["Si–H 1.49 Å, order 0.96", "Zn–C 1.99 Å, order 0.96"], "forming": ["Si–C 3.48 Å, order 0.03", "Zn–H 3.17 Å, order 0.00"], "other_bonds_between_the_two": ["N–Zn 2.35 Å, order 0.16"], "charge_on_the_first_reactants_atoms_e": 0.14}]}], "rates": {"°C": [100, 200, 300, 400], "log10_rate_constant_cm3_per_molecule_and_s": {"ωB97M-V": [-28.5, -26.0, -24.4, -23.2], "PW6B95-D3(BJ)": [-27.7, -25.4, -23.9, -22.8], "PBE0-D3(BJ)": [-27.4, -25.2, -23.7, -22.6], "r²SCAN-D4": [-27.3, -25.1, -23.6, -22.6], "range": [1.2, 0.9, 0.8, 0.6]}, "ωB97M-V_log10_chance_per_collision": [-19.0, -16.6, -15.0, -13.8], "ωB97M-V_limited_at_300_°C_by": "a saddle", "ωB97M-V_tunnelling_factor_at_the_highest_saddle": [1.0, 1.0, 1.0, 1.0]}, "run_times": ["search over shapes, conformers and spins, with the learned potential OrbMol-v2, 3 runs (9 to 19 atoms): 17 to 46 s each on 4 vCPUs (AMD EPYC).", "ωB97X-D3(BJ) relaxations and vibrations, and single points in four functionals, in PySCF, 3 runs (15 to 25 atoms): 303 to 1,723 s each on 8 vCPUs (AMD EPYC).", "search over shapes, conformers and spins, with the learned potential OrbMol-v2 (25 atoms): 99 s on 16 vCPUs (Intel Xeon).", "ωB97X-D3(BJ) relaxations and vibrations, and single points in four functionals, in PySCF (9 atoms): 127 s on 4 vCPUs (AMD EPYC).", "search for a reaction's path, with the learned potential OrbMol-v2, 2 runs (34 atoms): 2,301 to 2,507 s each on 16 vCPUs (AMD EPYC).", "ωB97X-D3(BJ) saddle search and vibrations, and single points in four functionals, in PySCF (34 atoms): 3,176 s on 16 vCPUs (AMD EPYC).", "ωB97X-D3(BJ) relaxation of a complex, its vibrations, and single points in four functionals, in PySCF, 2 runs (34 atoms): 3,388 to 5,676 s each on 16 vCPUs (AMD EPYC, Intel Xeon).", "CCSD(T) in a triple-zeta basis, and MP2 in that and a quadruple-zeta one, in PySCF, 2 runs (15 to 19 atoms): 1,568 to 1,833 s each on 16 vCPUs (AMD EPYC).", "CCSD(T) in a triple-zeta basis, and MP2 in that and a quadruple-zeta one, in PySCF (25 atoms): 3,738 s on 32 vCPUs (AMD EPYC).", "CCSD(T) in a triple-zeta basis, and MP2 in that and a quadruple-zeta one, in PySCF (9 atoms): 245 s on 8 vCPUs (AMD EPYC)."]}